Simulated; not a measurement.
{"formula": "Y2(CN2)NI", "space_group": "Cmmm", "property": "band gap", "method": {"name": "HSE06, without phonons or spin–orbit coupling, but for the values that name the coupling", "program": "dft", "known_error": "In our tests on 150 semiconductors to which it gave 1 to 4 eV, HSE06 missed the measured gap by 0.3 eV on average, and was up to about 1 eV too narrow in ionic ones."}, "notes": ["The change that spin–orbit coupling makes to the gap is from HSE06 made self-consistent with it.", "Coordinates of k are in the reciprocal axes of the conventional cell."], "values": {"band_gap_eV": 2.76, "gap_type": "indirect", "valence_top_at": "zone-boundary point k = (0, 0, 0.5)", "conduction_bottom_at": "zone-boundary point k = (0, 1, 0)", "least_direct_gap_eV": 3.38, "least_direct_gap_at": "zone-boundary point k = (0, 0, 0.5)", "band_gap_with_spin_orbit_eV": 2.76, "least_direct_gap_with_spin_orbit_eV": 3.37}, "structure": {"cell": {"a": 9.369, "b": 13.372, "c": 3.804}, "sites": [["Y", "4g", 0.2278, 0, 0], ["Y", "4j", 0, 0.3702, 0.5], ["C", "4e", 0.25, 0.25, 0], ["N", "4h", 0.3487, 0, 0.5], ["N", "8p", 0.1708, 0.3234, 0], ["I", "4j", 0, 0.1307, 0.5]], "relaxed_in": "r²SCAN", "starting_structure": "a guess, made by putting other elements into a structure that a learned potential had relaxed, and scaling its cell"}, "ground_state": {"method": "r²SCAN", "program": "dft", "energy_above_hull_meV_per_atom": 5, "band_gap_eV": 2.06, "band_gap_with_spin_orbit_eV": 2.06, "magnetic_order": "none"}, "run_times": {"this_property": ["HSE06 single point with band energies, 2 runs (14 atoms): 5 s (20 k-points, bands at 1 k-point) and 25 s (54 k-points, bands at 7 k-points) on 16 vCPUs.", "HSE06+SOC single point with band energies (14 atoms, 20 k-points, bands at 1 k-point): 79 s on 16 vCPUs (Intel Xeon).", "Together these used 29 vCPU-minutes."]}}